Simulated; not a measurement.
{"material": "Fm-3m LaSb(100) on P2₁/c HfO₂(11-1)", "family": "metals on semiconductors and insulators", "design": {"substrate": "HfO2", "film": "LaSb", "fit": 1}, "method": "One abrupt interface between two stoichiometric slabs in vacuum, at 0 K, with the film strained to the substrate. Indices are on the axes of each space group's standard setting. Each crystal was relaxed beforehand in r²SCAN+rVV10 in VASP. The learned potential PET-MAD ranked its faces and endings, and with D3 chose the arrangement, and but for magnetic metals and some other magnets set the film's thinning and inner displacements and each slab's far face, which DFT holds as they are. r²SCAN+rVV10 in our DFT code (PAW, 480 eV, dipole correction) relaxed up to 6 Å on each side of the interface, and the same atoms of each slab alone, for up to three pairs of endings. The values are those of the pair with the highest work of separation less the cost of its two cuts, which is the potential's less what the bare slabs gain in DFT. Band edges are those of the unstrained bulk crystals in HSE06, plus any spin–orbit shift from r²SCAN in VASP, lined up by the atoms' potentials in each slab's middle, and followed to the interface along any field there.", "check_against_measurements": {"summary": "The barriers were compared with published measurements on 249 pairs, whatever face was measured and with a pair's two barriers related by its measured gap, and were 0.45 eV off for electrons and 0.53 for holes (root mean square), with the largest misses on wide gaps. Their differences between two substrates under one metal beat predicting none, though for electrons only narrowly without the gaps of over 5 eV, but those between two metals on one substrate didn't: they were 0.44 eV off against 0.38, though 70% of those measured at 0.2 eV or more had the right sign. The works were compared with those of 62 pairs, mostly from liquid drops on ceramics or glass and then raised by 28% (the median by which the solid metals' calculated surface energies exceed their liquids' measured surface tensions), and were 0.76 J/m² too high on average, most of all on nitrides, SiC and diamond, and their differences were worse than predicting none (1.04 against 0.54 J/m²). The dipole is unchecked. Where two metals' barriers were calculated to differ by 0.65 eV or more, the measured difference was typically a third of that, so a ranking of metals is the calculation's, and may not hold in real contacts. The 25 electron barriers that were calculated at 0.6 eV or less, with 1.5 eV or more for holes, were 0.5 eV too low on average. About a fifth of the library was added after this comparison: most of its magnets, ordered alloys and semimetals, every crystal of over 24 atoms, and those with Pr, Nd or a noble gas. Eleven electron barriers with those metals, seven of them Cr's, were then 0.77 eV off, or 0.43 without Cr on BN, which was 2.2 eV too low. Three more were stopped unfinished.", "properties": {"electron barrier": {"bar": "missed, with an error in a change of substrate of 0.63 eV, against a bar of 0.40 and 1.31 for predicting no change", "least_change_taken_as_resolved": "0.65 eV"}, "hole barrier": {"bar": "missed, with an error in a change of substrate of 0.80 eV, against a bar of 0.40 and 1.71 for predicting no change", "least_change_taken_as_resolved": "0.8 eV"}}, "failed": {"a barrier's change between two metals on one substrate": "an error of 0.44 eV, against a bar of 0.40 and 0.38 for predicting no change", "work of separation": "an error in a change of 1.04 J/m², against a bar of 0.45 and 0.54 for predicting no change"}}, "known_limit": "Against measurements of liquid metals on crystals with a gap, this method's works of separation did worse than predicting no change. They are those of ideal, clean faces, and can be many times the measured ones, above all on diamond, SiC and nitrides.", "warnings": ["Nothing tests how far the two crystals would react in time, or whether this interface could be grown. Other faces, endings or oxygen contents can give very different values."], "caution": "Some of these results are doubtful; see the notes after them.", "substrate": {"formula": "HfO2", "space_group": "P2_1/c", "lattice_lengths_A": [5.093, 5.17, 5.267], "face": "(11-1)", "cells_in_the_ending": 1, "outer_planes_before_relaxing": "O, O₂ at 0.5 Å, Hf₂O at 1.0 Å, Hf₂O at 1.4 Å", "on_the_relaxed_bare_face": "each element's outermost atom lies at a depth of 0.0 Å for O and 0.9 Å for Hf", "hse06_gap_eV": 5.67, "r2scan_rvv10_gap_without_spin_orbit_coupling_eV": 4.57, "spin_orbit_coupling_included": true, "bare_ionisation_energy_eV": 7.94, "bare_electron_affinity_eV": 2.28}, "film": {"formula": "LaSb", "space_group": "Fm-3m", "lattice_lengths_A": [6.539, 6.539, 6.539], "face": "(100)", "cells_in_the_ending": 1, "outer_planes_before_relaxing": "LaSb, LaSb at 3.3 Å", "on_the_relaxed_bare_face": "each element's outermost atom lies at a depth of 0.0 Å for Sb and 0.1 Å for La", "note": "The lattice lengths are the unstrained crystal's, and the bare levels the strained film's.", "bare_work_function_eV": 3.92}, "fit": "4 cells of LaSb(100) on 2 of HfO₂(11-1), with [001] along [101], in 87.2 Å² and 176 atoms; the film is strained by +2.8% and −0.8% in the plane and +0.0% along its normal", "values": {"electron_barrier_eV": 1.66, "hole_barrier_eV": 4.01, "work_of_separation_J_per_m2": 0.83, "shortest_distance_across_A": 2.32, "interface_dipole_eV": -0.01}, "standard_errors": {"electron_barrier_eV": 0.08, "hole_barrier_eV": 0.08, "interface_dipole_eV": 0.08}, "definitions": {"electron_barrier_eV": "The substrate's conduction edge less the Fermi level.", "hole_barrier_eV": "The Fermi level less the substrate's valence edge.", "work_of_separation_J_per_m2": "The energy to part the interface into two relaxed slabs, with the film still strained.", "shortest_distance_across_A": "The shortest distance between an atom of the substrate and one of the film.", "interface_dipole_eV": "How far joining raises the film's levels against the substrate's, from where a common vacuum level puts them.", "standard_errors": "Rough allowances for tied endings, a field in a slab, charge in r²SCAN's bands or a semimetal's gap on the k-mesh. They aren't statistical, and leave out the method's own error."}, "search": ["the learned potential PET-MAD, with D3's dispersion, relaxed 32 placings, and has a work of separation of 0.87 J/m² for this one", "HfO₂ ends, before relaxing and in one cell of its face, in O, O₂ at 0.5 Å, Hf₂O at 1.0 Å, Hf₂O at 1.4 Å", "LaSb ends, before relaxing and in one cell of its face, in LaSb, LaSb at 3.3 Å"], "other_endings": [], "bonding": "shortest distance across 2.32 Å (La–O, the film's atom first); contacts within 1.17 times their covalent radii and 0.7 Å of both atoms' shortest: La–O 5.7 per nm² at 2.32–2.83 Å, Sb–Hf 3.4 per nm² at 3.04–3.28 Å", "structure": {"cell_A": [[6.701, 0.0, 0.0], [-0.268, 13.012, 0.0], [0.0, 0.0, 43.2]], "symbols": "O O O Hf O Hf Hf O Hf O O O O O O Hf O Hf Hf O Hf O O O O O O Hf O Hf Hf O Hf O O O O O O Hf O Hf Hf O Hf O O O O O O Hf O Hf Hf O Hf O O O O O O Hf O Hf Hf O Hf O O O O O O Hf O Hf Hf O Hf O O O O O O Hf O Hf Hf O Hf O O O O O O Hf O Hf Hf O Hf O O O O O O Hf O Hf Hf O Hf O O O O O O Hf O Hf Hf O Hf O O O O O O Hf O Hf Hf O Hf O O O La Sb La Sb La Sb La Sb La Sb La Sb La Sb La Sb La Sb La Sb La Sb La Sb La Sb La Sb La Sb La Sb", "substrate_atoms": 144, "positions_from_the_learned_potential_A": [[4.36, 2.14, 6.53], [1.39, 1.3, 6.97], [6.09, 4.48, 7.07], [6.1, 2.25, 7.42], [5.95, 0.16, 7.48], [4.46, 5.87, 7.7], [1.16, 5.16, 7.98], [3.08, 4.29, 7.64], [2.99, 2.24, 7.96], [3.2, 0.11, 8.48], [1.01, 3.19, 8.69], [4.91, 2.4, 9.02], [4.22, 6.13, 9.66], [1.46, 5.44, 10.04], [2.74, 2.02, 10.26], [6.17, 6.36, 10.58], [5.99, 4.32, 10.74], [1.23, 3.39, 10.82], [4.69, 2.76, 11.01], [6.63, 1.84, 11.12], [2.94, 6.34, 11.29], [3.19, 4.17, 11.59], [4.45, 0.74, 11.8], [4.88, 6.46, 12.17], [1.02, 3.81, 12.84], [4.93, 3.02, 13.21], [2.71, 6.12, 13.41], [2.96, 3.93, 13.72], [2.76, 1.91, 13.86], [4.7, 1.02, 13.98], [1.47, 0.35, 14.16], [-0.08, 5.97, 14.28], [6.43, 3.94, 14.42], [-0.03, 1.76, 14.73], [4.45, 4.85, 14.93], [1.66, 4.06, 15.3], [4.5, 1.42, 15.97], [1.71, 0.63, 16.34], [6.19, 3.72, 16.55], [6.44, 1.54, 16.86], [2.76, 6.02, 17.0], [4.7, 5.13, 17.12], [1.47, 4.46, 17.29], [3.4, 3.57, 17.41], [3.21, 1.55, 17.55], [-0.03, 5.87, 17.86], [1.23, 2.46, 18.07], [5.15, 1.66, 18.44], [4.5, 5.53, 19.11], [1.72, 4.75, 19.53], [2.98, 1.32, 19.7], [6.43, 5.63, 20.01], [6.25, 3.63, 20.19], [1.48, 2.73, 20.29], [4.97, 2.04, 20.43], [0.2, 1.17, 20.54], [3.25, 5.64, 20.7], [3.49, 3.45, 21.0], [4.72, 0.07, 21.23], [5.19, 5.8, 21.71], [1.29, 3.13, 22.35], [5.32, 2.26, 22.69], [2.98, 5.36, 22.83], [3.35, 3.21, 23.11], [3.11, 1.2, 23.35], [5.02, 0.3, 23.41], [4.84, 6.15, 23.73], [0.34, 5.39, 24.28], [0.2, 3.23, 24.06], [0.27, 0.9, 24.36], [4.84, 4.09, 24.33], [2.2, 3.33, 24.77], [0.87, 8.64, 6.53], [4.61, 7.81, 6.97], [2.6, 10.99, 7.07], [2.61, 8.76, 7.42], [2.46, 6.66, 7.48], [0.97, 12.38, 7.7], [4.37, 11.67, 7.98], [6.29, 10.79, 7.64], [6.2, 8.75, 7.96], [6.42, 6.61, 8.48], [4.22, 9.7, 8.69], [1.43, 8.91, 9.02], [0.74, 12.64, 9.66], [4.67, 11.94, 10.04], [5.95, 8.53, 10.26], [2.68, 12.87, 10.58], [2.51, 10.83, 10.74], [4.45, 9.9, 10.82], [1.2, 9.27, 11.01], [3.14, 8.35, 11.12], [6.16, 12.84, 11.29], [6.41, 10.67, 11.59], [0.97, 7.25, 11.8], [1.39, 12.96, 12.17], [4.24, 10.32, 12.84], [1.45, 9.53, 13.21], [5.93, 12.62, 13.41], [6.17, 10.44, 13.72], [5.98, 8.41, 13.86], [1.21, 7.53, 13.98], [4.68, 6.86, 14.16], [3.14, 12.47, 14.28], [2.94, 10.45, 14.42], [3.19, 8.26, 14.73], [0.97, 11.36, 14.93], [4.88, 10.57, 15.3], [1.02, 7.92, 15.97], [4.93, 7.13, 16.34], [2.71, 10.23, 16.55], [2.96, 8.04, 16.86], [5.98, 12.52, 17.0], [1.21, 11.63, 17.12], [4.68, 10.96, 17.29], [-0.08, 10.08, 17.41], [6.43, 8.05, 17.55], [3.19, 12.37, 17.86], [4.45, 8.96, 18.07], [1.66, 8.17, 18.44], [1.02, 12.03, 19.11], [4.9, 11.23, 19.48], [6.19, 7.81, 19.71], [2.96, 12.17, 19.96], [2.74, 10.14, 20.18], [4.68, 9.22, 20.22], [1.43, 8.59, 20.41], [3.37, 7.67, 20.56], [6.39, 12.15, 20.66], [-0.09, 9.97, 21.02], [1.22, 6.54, 21.26], [1.62, 12.35, 21.52], [4.46, 9.55, 22.23], [1.55, 8.82, 22.58], [6.14, 11.91, 22.78], [6.33, 9.73, 23.23], [6.24, 7.68, 23.6], [1.48, 6.81, 23.27], [1.49, 12.65, 23.43], [3.4, 11.77, 23.49], [3.1, 9.76, 23.69], [3.25, 7.58, 24.01], [1.21, 10.76, 24.17], [4.86, 9.83, 24.76], [0.57, 9.6, 36.51], [3.92, 9.6, 36.67], [3.92, 9.59, 33.4], [0.56, 9.6, 33.36], [0.71, 9.59, 30.11], [4.04, 9.63, 30.21], [4.37, 9.55, 26.97], [0.98, 9.43, 26.95], [0.7, 3.09, 36.51], [4.05, 3.09, 36.67], [4.06, 3.09, 33.4], [0.69, 3.09, 33.36], [0.64, 3.09, 30.16], [3.94, 3.1, 30.14], [3.7, 3.24, 26.59], [0.25, 3.06, 27.11], [3.85, 12.85, 36.51], [0.5, 12.85, 36.67], [0.5, 12.85, 33.4], [3.84, 12.85, 33.36], [3.82, 12.9, 30.0], [0.47, 12.85, 30.09], [0.28, 12.95, 26.79], [3.72, 12.95, 26.64], [3.98, 6.34, 36.51], [0.63, 6.34, 36.67], [0.64, 6.34, 33.4], [3.98, 6.34, 33.36], [4.01, 6.33, 30.12], [0.66, 6.33, 30.15], [0.6, 6.22, 26.85], [4.09, 6.36, 26.9]], "relaxed_positions_A": [[4.36, 2.14, 6.53], [1.39, 1.3, 6.97], [6.09, 4.48, 7.07], [6.1, 2.25, 7.42], [5.95, 0.16, 7.48], [4.46, 5.87, 7.7], [1.16, 5.16, 7.98], [3.08, 4.29, 7.64], [2.99, 2.24, 7.96], [3.2, 0.11, 8.48], [1.01, 3.19, 8.69], [4.91, 2.4, 9.02], [4.22, 6.13, 9.66], [1.46, 5.44, 10.04], [2.74, 2.02, 10.26], [6.17, 6.36, 10.58], [5.99, 4.32, 10.74], [1.23, 3.39, 10.82], [4.69, 2.76, 11.01], [6.63, 1.84, 11.12], [2.94, 6.34, 11.29], [3.19, 4.17, 11.59], [4.45, 0.74, 11.8], [4.88, 6.46, 12.17], [1.02, 3.81, 12.84], [4.93, 3.02, 13.21], [2.71, 6.12, 13.41], [2.96, 3.93, 13.72], [2.76, 1.91, 13.86], [4.7, 1.02, 13.98], [1.47, 0.35, 14.16], [-0.08, 5.97, 14.28], [6.43, 3.94, 14.42], [-0.03, 1.76, 14.73], [4.45, 4.85, 14.93], [1.66, 4.06, 15.3], [4.5, 1.42, 15.97], [1.71, 0.63, 16.34], [6.19, 3.72, 16.55], [6.44, 1.54, 16.86], [2.76, 6.02, 17.0], [4.7, 5.13, 17.12], [1.47, 4.46, 17.29], [3.4, 3.57, 17.41], [3.21, 1.55, 17.55], [-0.03, 5.87, 17.86], [1.23, 2.46, 18.07], [5.15, 1.66, 18.44], [4.5, 5.53, 19.11], [1.72, 4.75, 19.52], [2.97, 1.33, 19.69], [6.43, 5.63, 20.03], [6.26, 3.62, 20.16], [1.48, 2.74, 20.31], [4.98, 2.04, 20.45], [0.2, 1.18, 20.53], [3.25, 5.65, 20.72], [3.5, 3.46, 20.99], [4.72, 0.06, 21.19], [5.2, 5.79, 21.69], [1.3, 3.15, 22.33], [5.33, 2.25, 22.68], [2.99, 5.37, 22.83], [3.35, 3.23, 23.12], [3.11, 1.21, 23.3], [5.02, 0.31, 23.44], [4.86, 6.16, 23.75], [0.34, 5.41, 24.24], [0.2, 3.24, 24.07], [0.28, 0.93, 24.34], [4.86, 4.1, 24.3], [2.2, 3.33, 24.75], [0.87, 8.64, 6.53], [4.61, 7.81, 6.97], [2.6, 10.99, 7.07], [2.61, 8.76, 7.42], [2.46, 6.66, 7.48], [0.97, 12.38, 7.7], [4.37, 11.67, 7.98], [6.29, 10.79, 7.64], [6.2, 8.75, 7.96], [6.42, 6.61, 8.48], [4.22, 9.7, 8.69], [1.43, 8.91, 9.02], [0.74, 12.64, 9.66], [4.67, 11.94, 10.04], [5.95, 8.53, 10.26], [2.68, 12.87, 10.58], [2.51, 10.83, 10.74], [4.45, 9.9, 10.82], [1.2, 9.27, 11.01], [3.14, 8.35, 11.12], [6.16, 12.84, 11.29], [6.41, 10.67, 11.59], [0.97, 7.25, 11.8], [1.39, 12.96, 12.17], [4.24, 10.32, 12.84], [1.45, 9.53, 13.21], [5.93, 12.62, 13.41], [6.17, 10.44, 13.72], [5.98, 8.41, 13.86], [1.21, 7.53, 13.98], [4.68, 6.86, 14.16], [3.14, 12.47, 14.28], [2.94, 10.45, 14.42], [3.19, 8.26, 14.73], [0.97, 11.36, 14.93], [4.88, 10.57, 15.3], [1.02, 7.92, 15.97], [4.93, 7.13, 16.34], [2.71, 10.23, 16.55], [2.96, 8.04, 16.86], [5.98, 12.52, 17.0], [1.21, 11.63, 17.12], [4.68, 10.96, 17.29], [-0.08, 10.08, 17.41], [6.43, 8.05, 17.55], [3.19, 12.37, 17.86], [4.45, 8.96, 18.07], [1.66, 8.17, 18.44], [1.02, 12.03, 19.11], [4.91, 11.23, 19.46], [6.19, 7.82, 19.7], [2.96, 12.17, 19.98], [2.74, 10.14, 20.15], [4.68, 9.23, 20.25], [1.43, 8.6, 20.43], [3.37, 7.67, 20.55], [6.38, 12.15, 20.67], [-0.09, 9.98, 21.01], [1.23, 6.54, 21.26], [1.62, 12.34, 21.5], [4.45, 9.6, 22.23], [1.57, 8.83, 22.57], [6.15, 11.94, 22.77], [6.32, 9.75, 23.25], [6.24, 7.69, 23.53], [1.5, 6.82, 23.28], [1.49, 12.67, 23.43], [3.41, 11.78, 23.45], [3.1, 9.78, 23.72], [3.3, 7.59, 23.96], [1.21, 10.79, 24.15], [4.88, 9.85, 24.74], [0.59, 9.62, 36.51], [3.94, 9.62, 36.68], [3.95, 9.61, 33.41], [0.59, 9.61, 33.37], [0.72, 9.61, 30.12], [4.07, 9.65, 30.21], [4.4, 9.59, 27.0], [1.07, 9.45, 26.92], [0.73, 3.11, 36.51], [4.08, 3.11, 36.68], [4.08, 3.11, 33.41], [0.72, 3.11, 33.37], [0.65, 3.1, 30.17], [3.95, 3.11, 30.12], [3.65, 3.24, 26.66], [0.22, 3.08, 27.11], [3.88, 12.87, 36.51], [0.53, 12.87, 36.68], [0.53, 12.87, 33.41], [3.87, 12.87, 33.37], [3.85, 12.91, 30.06], [0.5, 12.86, 30.06], [0.32, 12.96, 26.8], [3.73, 12.97, 26.54], [4.01, 6.36, 36.51], [0.66, 6.36, 36.68], [0.66, 6.36, 33.41], [4.01, 6.36, 33.37], [4.03, 6.34, 30.13], [0.68, 6.35, 30.15], [0.64, 6.26, 26.93], [4.11, 6.39, 26.87]], "largest_force_eV_per_A": 0.04}, "notes_on_the_results": {"warnings": ["LaSb has few states at its Fermi level, which its faces, strain or doping can therefore move, and it's calculated without spin–orbit coupling. On this k-mesh its slab shows a gap of 0.17 eV, within which that level is unsure, and the standard errors allow half of it."]}, "run_times": ["structure search with the learned potential PET-MAD and D3 (176 atoms): 360 s on 16 vCPUs (AMD EPYC).", "r²SCAN+rVV10 potentials and edges of a bulk crystal in our DFT code (12 atoms): 13 s on 16 vCPUs (AMD EPYC).", "HSE06 band edges of a bulk crystal in our DFT code (12 atoms): 9 s on 16 vCPUs (AMD EPYC).", "r²SCAN+rVV10 relaxation of a slab in our DFT code, 3 runs (32 to 176 atoms): 48 to 1,230 s each on 16 vCPUs (Intel Xeon).", "r²SCAN+rVV10 single point of a slab in our DFT code, 2 runs (144 to 176 atoms): 191 to 997 s each on 60 vCPUs (AMD EPYC, Intel Xeon).", "r²SCAN+rVV10 single point of a slab in our DFT code (32 atoms): 52 s on 16 vCPUs (Intel Xeon)."]}